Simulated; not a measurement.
{"series": "Single impacts of Ne at 25 eV on Si(100)-(2×1), with one H on each dimer atom, along the normal", "what_changes": "the aim", "about": "These values are gathered from the members' own records, and the series may have further members that aren't given here. A pair of members is compared in the methods that have both. The methods disagree on it if two put it in opposite orders, each by more than any stated margin, and it's otherwise too close to tell if one is within that margin. Signs are counted likewise. A percentage is null where the mean size is within the margin. Agreement between methods doesn't show that they're right.", "quantities": [{"quantity": "the share of its energy that the projectile takes away, in %", "methods_and_checks": ["Each value is from one trajectory of a neutral atom into a slab at rest, by Born–Oppenheimer dynamics in VASP in the functional that is named. It hasn't been checked against measurements. The periodic cells are small, which can change what leaves and the damage. Such cells were tested against much larger ones with Ar, on a learned potential. Where either cell lost an atom off its top, both lost as many in about 70%. The counts of broken bonds differed by 28% of their mean. Bonds are judged by distance."], "members": [{"member": "a point 0.1 Å from the highest Si atom", "note": "In r²SCAN: The Ne is reflected, and keeps 1.30 eV (5.2% of its energy). Knocked off the top: H. Once relaxed, atoms of the slab that have moved by over 1 Å: 1 Si (it began 1.2 Å beneath the host's top). The furthest move is 1.01 Å. Bonds between its remaining atoms that are broken: 1 Si–Si. New ones: 1 Si–Si (2.47 Å). Its own record lists a doubt.", "r²SCAN": 5.2}, {"member": "point 1 of an evenly scattered sequence", "note": "In r²SCAN: The Ne is reflected, and keeps 1.57 eV (6.3% of its energy). Nothing else leaves within 285 fs. The impact reaches the slab's back, so the slab wasn't relaxed. Its own record lists a doubt.", "r²SCAN": 6.3}]}, {"quantity": "the projectile's greatest depth beneath the host's highest atom, in Å", "methods_and_checks": ["Each value is from one trajectory of a neutral atom into a slab at rest, by Born–Oppenheimer dynamics in VASP in the functional that is named. It hasn't been checked against measurements."], "members": [{"member": "a point 0.1 Å from the highest Si atom", "note": "Its own record lists a doubt.", "r²SCAN": -0.87}, {"member": "point 1 of an evenly scattered sequence", "note": "Its own record lists a doubt.", "r²SCAN": 1.5}]}, {"quantity": "the greatest kinetic energy of any of the slab's atoms, in eV", "methods_and_checks": ["Each value is from one trajectory of a neutral atom into a slab at rest, by Born–Oppenheimer dynamics in VASP in the functional that is named. It hasn't been checked against measurements."], "members": [{"member": "a point 0.1 Å from the highest Si atom", "note": "Its own record lists a doubt.", "r²SCAN": 14.88}, {"member": "point 1 of an evenly scattered sequence", "note": "Its own record lists a doubt.", "r²SCAN": 14.22}]}, {"quantity": "the potential energy at the step with the greatest force on the projectile, in eV", "methods_and_checks": ["Single points in VASP on structures from one r²SCAN trajectory for each member, counted from the slab at rest and the projectile far away. All the methods share those structures, and what an impact leaves is partly chance, so their agreement doesn't make a jump between members a trend. No such energy has been checked against a measurement."], "members": [{"member": "a point 0.1 Å from the highest Si atom", "note": "Its own record lists a doubt.", "r²SCAN": 13.81, "r²SCAN+rVV10": 13.69, "PBEsol": 13.4, "RPBE": 14.42}, {"member": "point 1 of an evenly scattered sequence", "note": "Its own record lists a doubt.", "r²SCAN": 16.02, "r²SCAN+rVV10": 15.92, "PBEsol": 15.64, "RPBE": 16.7}], "agreement": {"margin": 0.2, "all methods": {"on_each_member's_sign": {"agree": 2, "disagree": 0}, "on_each_pair's_order": {"agree": 1, "disagree": 0}}, "r²SCAN+rVV10 against r²SCAN": {"on_each_member's_sign": {"agree": 2, "disagree": 0}, "on_each_pair's_order": {"agree": 1, "disagree": 0}, "mean_difference": -0.11, "mean_absolute_difference_as_percent_of_the_mean_size": 0.7, "mean_absolute_difference_in_changes_between_members_as_percent_of_their_mean_size": 0.9}, "PBEsol against r²SCAN": {"on_each_member's_sign": {"agree": 2, "disagree": 0}, "on_each_pair's_order": {"agree": 1, "disagree": 0}, "mean_difference": -0.395, "mean_absolute_difference_as_percent_of_the_mean_size": 2.6, "mean_absolute_difference_in_changes_between_members_as_percent_of_their_mean_size": 1.4}, "RPBE against r²SCAN": {"on_each_member's_sign": {"agree": 2, "disagree": 0}, "on_each_pair's_order": {"agree": 1, "disagree": 0}, "mean_difference": 0.645, "mean_absolute_difference_as_percent_of_the_mean_size": 4.3, "mean_absolute_difference_in_changes_between_members_as_percent_of_their_mean_size": 3.2}}}]}